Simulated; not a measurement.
{"material": "P-42₁m BaS₃(100) on P4₂/mnm ZnF₂(110)", "family": "junctions of semiconductors and insulators", "design": {"substrate": "ZnF2", "film": "BaS3", "fit": 1}, "method": "One abrupt interface between two stoichiometric slabs in vacuum, at 0 K, with the film strained to the substrate. Indices are on the axes of each space group's standard setting. Each crystal was relaxed beforehand in r²SCAN+rVV10 in VASP. The learned potential PET-MAD ranked its faces and endings, and with D3 chose the arrangement, and but for magnetic metals and some other magnets set the film's thinning and inner displacements and each slab's far face, which DFT holds as they are. r²SCAN+rVV10 in our DFT code (PAW, 480 eV, dipole correction) relaxed up to 6 Å on each side of the interface, and the same atoms of each slab alone, for up to three pairs of endings. The values are those of the pair with the highest work of separation less the cost of its two cuts, which is the potential's less what the bare slabs gain in DFT. Band edges are those of the unstrained bulk crystals in HSE06, plus any spin–orbit shift from r²SCAN in VASP, lined up by the atoms' potentials in each slab's middle, and followed to the interface along any field there.", "check_against_measurements": {"summary": "The valence offsets were compared with published measurements on 103 pairs, whatever face was measured, and the conduction offsets on 40, many of them derived from measured gaps. They were 0.91 and 0.93 eV off (root mean square). Half of the valence offsets were within 0.38 eV, but 19 missed by over 1 eV, and the worst by 3.9 eV. Sorted afterwards, those with a face that is said to be made neutral by a partly filled plane, or with a warning of a field, did no better than predicting no change, and those with a gap of over 6 eV were about 1.2 eV off. The work and the dipole are unchecked. About a fifth of the library was added after this comparison: most of its magnets, ordered alloys and semimetals, every crystal of over 24 atoms, and those with Pr, Nd or a noble gas.", "properties": {"valence offset": {"bar": "missed, with a mean error in a change of 0.92 eV, against a bar of 0.35 and 1.76 for predicting no change", "least_change_taken_as_resolved": "0.95 eV"}, "conduction offset": {"bar": "missed, with a mean error in a change of 0.70 eV, against a bar of 0.35 and 1.42 for predicting no change", "least_change_taken_as_resolved": "0.95 eV"}}}, "warnings": ["Nothing tests how far the two crystals would react in time, or whether this interface could be grown. Other faces, endings or oxygen contents can give very different values."], "substrate": {"formula": "ZnF2", "space_group": "P4_2/mnm", "lattice_lengths_A": [4.683, 4.683, 3.132], "face": "(110)", "cells_in_the_ending": 1, "outer_planes_before_relaxing": "F, Zn₂F₂ at 1.3 Å, F at 2.6 Å", "on_the_relaxed_bare_face": "each element's outermost atom lies at a depth of 0.0 Å for F and 1.1 Å for Zn", "hse06_gap_eV": 6.15, "r2scan_rvv10_gap_without_spin_orbit_coupling_eV": 4.2, "spin_orbit_coupling_included": true, "bare_ionisation_energy_eV": 10.36, "bare_electron_affinity_eV": 4.21}, "film": {"formula": "BaS3", "space_group": "P-42_1m", "lattice_lengths_A": [6.869, 6.869, 4.164], "face": "(100)", "cells_in_the_ending": 1, "outer_planes_before_relaxing": "S, BaS at 1.2 Å, S at 2.5 Å", "on_the_relaxed_bare_face": "each element's outermost atom lies at a depth of 0.0 Å for S and 1.5 Å for Ba", "note": "The lattice lengths are the unstrained crystal's, and the bare levels the strained film's.", "hse06_gap_eV": 2.45, "r2scan_rvv10_gap_without_spin_orbit_coupling_eV": 1.77, "spin_orbit_coupling_included": true, "bare_ionisation_energy_eV": 5.92, "bare_electron_affinity_eV": 3.47}, "fit": "3 cells of BaS₃(100) on 4 of ZnF₂(110), with [010] along [1-10], in 83.0 Å² and 216 atoms; the film is strained by +0.3% and −3.6% in the plane and +2.2% along its normal", "values": {"valence_offset_eV": 3.5, "conduction_offset_eV": -0.2, "work_of_separation_J_per_m2": 1.09, "shortest_distance_across_A": 2.36, "interface_dipole_eV": -0.93, "alignment": "straddling (type I), with the lower conduction edge in BaS₃ and the higher valence edge in BaS₃"}, "standard_errors": {}, "definitions": {"valence_offset_eV": "The film's valence edge less the substrate's.", "conduction_offset_eV": "The film's conduction edge less the substrate's.", "work_of_separation_J_per_m2": "The energy to part the interface into two relaxed slabs, with the film still strained.", "shortest_distance_across_A": "The shortest distance between an atom of the substrate and one of the film.", "interface_dipole_eV": "How far joining raises the film's levels against the substrate's, from where a common vacuum level puts them."}, "search": ["the learned potential PET-MAD, with D3's dispersion, relaxed 32 placings, and has a work of separation of 1.09 J/m² for this one", "ZnF₂ ends, before relaxing and in one cell of its face, in F, Zn₂F₂ at 1.3 Å, F at 2.6 Å", "BaS₃ ends, before relaxing and in one cell of its face, in S, BaS at 1.2 Å, S at 2.5 Å"], "other_endings": [], "bonding": "shortest distance across 2.36 Å (S–Zn, the film's atom first); contacts within 1.17 times their covalent radii and 0.7 Å of both atoms' shortest: S–Zn 3.6 per nm² at 2.36–2.42 Å, Ba–F 4.8 per nm² at 2.54–2.87 Å", "structure": {"cell_A": [[0.0, 6.623, 0.0], [-12.528, 0.0, 0.0], [0.0, 0.0, 53.76]], "symbols": "F Zn Zn F F F F Zn Zn F F F F Zn Zn F F F F Zn Zn F F F F Zn Zn F F F F Zn Zn F F F F Zn Zn F F F F Zn Zn F F F F Zn Zn F F F F Zn Zn F F F F Zn Zn F F F F Zn Zn F F F F Zn Zn F F F F Zn Zn F F F F Zn Zn F F F F Zn Zn F F F F Zn Zn F F F F Zn Zn F F F F Zn Zn F F F F Zn Zn F F F F Zn Zn F F F F Zn Zn F F F F Zn Zn F F F F Zn Zn F F F S Ba S S S Ba S S S Ba S S S Ba S S S Ba S S S Ba S S S Ba S S S Ba S S S Ba S S S Ba S S S Ba S S S Ba S S S Ba S S S Ba S S S Ba S S S Ba S S S Ba S S S Ba S S", "substrate_atoms": 144, "positions_from_the_learned_potential_A": [[-9.39, 6.62, 6.72], [-9.39, 3.31, 8.09], [-7.83, 0.0, 7.85], [-7.83, 2.09, 7.87], [-7.83, 4.54, 7.88], [-9.4, 0.01, 9.29], [-9.4, 3.31, 10.05], [-9.4, 6.62, 11.28], [-7.83, 3.31, 11.37], [-7.83, 5.31, 11.33], [-7.83, 1.31, 11.33], [-9.4, 3.31, 12.63], [-9.4, 0.0, 13.33], [-9.4, 3.31, 14.64], [-7.83, 0.0, 14.64], [-7.83, 2.01, 14.64], [-7.83, 4.62, 14.64], [-9.4, 0.0, 15.94], [-9.4, 3.31, 16.64], [-9.4, 0.0, 17.95], [-7.83, 3.31, 17.95], [-7.83, 5.32, 17.95], [-7.83, 1.31, 17.95], [-9.4, 3.31, 19.25], [-9.4, 0.0, 19.95], [-9.4, 3.31, 21.24], [-7.84, 6.62, 21.28], [-7.83, 2.0, 21.32], [-7.85, 4.61, 21.29], [-9.39, 6.61, 22.66], [-9.39, 3.34, 23.31], [-9.38, 6.61, 24.67], [-7.83, 3.33, 24.56], [-7.79, 5.33, 24.72], [-7.76, 1.32, 24.63], [-9.42, 3.28, 26.01], [-6.26, 6.62, 6.72], [-6.26, 3.31, 8.09], [-4.7, 0.0, 7.85], [-4.69, 2.09, 7.87], [-4.7, 4.54, 7.88], [-6.26, 0.01, 9.29], [-6.26, 3.31, 10.05], [-6.26, 6.62, 11.28], [-4.7, 3.31, 11.37], [-4.7, 5.31, 11.33], [-4.7, 1.31, 11.33], [-6.26, 3.31, 12.63], [-6.26, 0.0, 13.33], [-6.26, 3.31, 14.64], [-4.7, 0.0, 14.64], [-4.7, 2.01, 14.64], [-4.7, 4.62, 14.64], [-6.26, 0.0, 15.94], [-6.26, 3.31, 16.64], [-6.26, 0.0, 17.95], [-4.7, 3.31, 17.95], [-4.7, 5.32, 17.95], [-4.7, 1.31, 17.95], [-6.26, 3.31, 19.25], [-6.26, 0.0, 19.95], [-6.27, 3.31, 21.24], [-4.73, 6.62, 21.21], [-4.71, 2.01, 21.3], [-4.72, 4.61, 21.25], [-6.27, 6.58, 22.62], [-6.28, 3.38, 23.28], [-6.2, 6.61, 24.63], [-4.7, 3.32, 24.52], [-4.6, 5.33, 24.6], [-4.62, 1.32, 24.36], [-6.25, 3.28, 25.91], [-3.13, 6.62, 6.72], [-3.13, 3.31, 8.09], [-1.56, 0.0, 7.85], [-1.56, 2.09, 7.87], [-1.56, 4.54, 7.88], [-3.13, 0.01, 9.29], [-3.13, 3.31, 10.05], [-3.13, 6.62, 11.28], [-1.56, 3.31, 11.37], [-1.56, 5.31, 11.33], [-1.56, 1.31, 11.33], [-3.13, 3.31, 12.63], [-3.13, 0.0, 13.33], [-3.13, 3.31, 14.64], [-1.57, 0.0, 14.64], [-1.57, 2.01, 14.64], [-1.57, 4.62, 14.64], [-3.13, 0.0, 15.94], [-3.13, 3.31, 16.64], [-3.13, 0.0, 17.95], [-1.57, 3.31, 17.95], [-1.57, 5.32, 17.95], [-1.57, 1.31, 17.95], [-3.13, 3.31, 19.25], [-3.13, 0.0, 19.95], [-3.14, 3.32, 21.22], [-1.54, 6.62, 21.21], [-1.56, 2.01, 21.29], [-1.55, 4.61, 21.26], [-3.13, 6.57, 22.44], [-3.15, 3.38, 23.22], [-3.13, 0.01, 24.36], [-1.57, 3.34, 24.49], [-1.64, 5.33, 24.48], [-1.66, 1.33, 24.44], [-3.13, 3.23, 25.83], [-12.53, 6.62, 6.72], [-12.52, 3.31, 8.09], [-10.96, 0.0, 7.85], [-10.96, 2.09, 7.87], [-10.96, 4.54, 7.88], [-0.0, 0.01, 9.29], [-12.53, 3.31, 10.05], [-12.53, 6.62, 11.28], [-10.96, 3.31, 11.37], [-10.96, 5.31, 11.33], [-10.96, 1.31, 11.33], [0.0, 3.31, 12.63], [0.0, 0.0, 13.33], [0.0, 3.31, 14.64], [-10.96, 0.0, 14.64], [-10.96, 2.01, 14.64], [-10.96, 4.62, 14.64], [0.0, 0.0, 15.94], [0.0, 3.31, 16.64], [0.0, 0.0, 17.95], [-10.96, 3.31, 17.95], [-10.96, 5.32, 17.95], [-10.96, 1.31, 17.95], [0.0, 3.31, 19.25], [0.0, 0.0, 19.95], [-12.53, 3.3, 21.23], [-10.95, 6.62, 21.28], [-10.95, 2.0, 21.31], [-10.95, 4.61, 21.3], [-12.52, 0.0, 22.62], [-12.51, 3.32, 23.25], [-0.04, 0.01, 24.64], [-10.96, 3.34, 24.55], [-11.01, 5.34, 24.65], [-11.0, 1.33, 24.66], [-0.04, 3.34, 25.85], [-5.48, 3.84, 47.04], [-3.32, 5.75, 45.56], [-6.61, 2.6, 45.86], [-5.49, 1.37, 44.55], [-5.33, 4.59, 43.44], [-3.32, 2.46, 42.22], [-4.21, 5.79, 42.18], [-5.34, 0.38, 40.94], [-5.51, 3.69, 39.95], [-3.34, 5.82, 38.69], [-6.66, 2.51, 38.7], [-5.52, 1.32, 37.43], [-5.34, 4.63, 36.44], [-3.33, 2.51, 35.18], [-4.19, 5.82, 35.18], [-5.34, 0.38, 33.92], [-5.51, 3.69, 32.93], [-3.35, 5.79, 31.62], [-6.65, 2.5, 31.67], [-5.55, 1.3, 30.39], [-5.34, 4.58, 29.39], [-3.35, 2.39, 28.18], [-4.35, 5.78, 28.01], [-5.59, 0.43, 26.97], [-9.66, 3.84, 47.04], [-7.49, 5.75, 45.56], [-10.78, 2.6, 45.86], [-9.67, 1.37, 44.55], [-9.51, 4.59, 43.44], [-7.49, 2.46, 42.22], [-8.38, 5.79, 42.18], [-9.51, 0.38, 40.94], [-9.69, 3.69, 39.95], [-7.52, 5.82, 38.69], [-10.84, 2.51, 38.7], [-9.69, 1.32, 37.43], [-9.51, 4.63, 36.44], [-7.51, 2.51, 35.18], [-8.37, 5.82, 35.18], [-9.51, 0.38, 33.92], [-9.69, 3.69, 32.93], [-7.52, 5.81, 31.65], [-10.81, 2.48, 31.68], [-9.68, 1.3, 30.41], [-9.5, 4.6, 29.51], [-7.6, 2.61, 28.03], [-8.39, 5.82, 28.25], [-9.59, 0.32, 27.03], [-1.3, 3.84, 47.04], [-11.67, 5.75, 45.56], [-2.43, 2.6, 45.86], [-1.31, 1.37, 44.55], [-1.16, 4.59, 43.44], [-11.67, 2.46, 42.22], [-0.03, 5.79, 42.18], [-1.16, 0.38, 40.94], [-1.34, 3.69, 39.95], [-11.69, 5.82, 38.69], [-2.48, 2.51, 38.7], [-1.34, 1.32, 37.43], [-1.16, 4.63, 36.44], [-11.68, 2.51, 35.18], [-0.01, 5.82, 35.18], [-1.16, 0.38, 33.92], [-1.34, 3.69, 32.93], [-11.7, 5.8, 31.64], [-2.45, 2.47, 31.68], [-1.31, 1.3, 30.4], [-1.22, 4.59, 29.37], [-11.59, 2.62, 28.09], [-12.47, 5.82, 28.3], [-0.94, 0.36, 26.91]], "relaxed_positions_A": [[-9.39, 6.62, 6.72], [-9.39, 3.31, 8.09], [-7.83, 0.0, 7.85], [-7.83, 2.09, 7.87], [-7.83, 4.54, 7.88], [-9.4, 0.01, 9.29], [-9.4, 3.31, 10.05], [-9.4, 6.62, 11.28], [-7.83, 3.31, 11.37], [-7.83, 5.31, 11.33], [-7.83, 1.31, 11.33], [-9.4, 3.31, 12.63], [-9.4, 0.0, 13.33], [-9.4, 3.31, 14.64], [-7.83, 0.0, 14.64], [-7.83, 2.01, 14.64], [-7.83, 4.62, 14.64], [-9.4, 0.0, 15.94], [-9.4, 3.31, 16.64], [-9.4, 0.0, 17.95], [-7.83, 3.31, 17.95], [-7.83, 5.32, 17.95], [-7.83, 1.31, 17.95], [-9.4, 3.31, 19.25], [-9.4, 0.0, 19.95], [-9.39, 3.31, 21.26], [-7.84, 6.61, 21.3], [-7.83, 2.0, 21.28], [-7.84, 4.61, 21.25], [-9.39, 6.61, 22.64], [-9.39, 3.34, 23.28], [-9.38, 6.61, 24.68], [-7.84, 3.33, 24.56], [-7.79, 5.33, 24.65], [-7.76, 1.32, 24.58], [-9.4, 3.31, 25.96], [-6.26, 6.62, 6.72], [-6.26, 3.31, 8.09], [-4.7, 0.0, 7.85], [-4.69, 2.09, 7.87], [-4.7, 4.54, 7.88], [-6.26, 0.01, 9.29], [-6.26, 3.31, 10.05], [-6.26, 6.62, 11.28], [-4.7, 3.31, 11.37], [-4.7, 5.31, 11.33], [-4.7, 1.31, 11.33], [-6.26, 3.31, 12.63], [-6.26, 0.0, 13.33], [-6.26, 3.31, 14.64], [-4.7, 0.0, 14.64], [-4.7, 2.01, 14.64], [-4.7, 4.62, 14.64], [-6.26, 0.0, 15.94], [-6.26, 3.31, 16.64], [-6.26, 0.0, 17.95], [-4.7, 3.31, 17.95], [-4.7, 5.32, 17.95], [-4.7, 1.31, 17.95], [-6.26, 3.31, 19.25], [-6.26, 0.0, 19.95], [-6.27, 3.31, 21.26], [-4.73, 6.62, 21.22], [-4.71, 2.0, 21.26], [-4.71, 4.61, 21.22], [-6.27, 6.56, 22.6], [-6.27, 3.38, 23.26], [-6.2, 6.61, 24.64], [-4.7, 3.3, 24.54], [-4.61, 5.3, 24.58], [-4.61, 1.31, 24.31], [-6.26, 3.28, 25.88], [-3.13, 6.62, 6.72], [-3.13, 3.31, 8.09], [-1.56, 0.0, 7.85], [-1.56, 2.09, 7.87], [-1.56, 4.54, 7.88], [-3.13, 0.01, 9.29], [-3.13, 3.31, 10.05], [-3.13, 6.62, 11.28], [-1.56, 3.31, 11.37], [-1.56, 5.31, 11.33], [-1.56, 1.31, 11.33], [-3.13, 3.31, 12.63], [-3.13, 0.0, 13.33], [-3.13, 3.31, 14.64], [-1.57, 0.0, 14.64], [-1.57, 2.01, 14.64], [-1.57, 4.62, 14.64], [-3.13, 0.0, 15.94], [-3.13, 3.31, 16.64], [-3.13, 0.0, 17.95], [-1.57, 3.31, 17.95], [-1.57, 5.32, 17.95], [-1.57, 1.31, 17.95], [-3.13, 3.31, 19.25], [-3.13, 0.0, 19.95], [-3.13, 3.31, 21.24], [-1.53, 6.61, 21.23], [-1.56, 2.0, 21.26], [-1.55, 4.61, 21.23], [-3.13, 6.55, 22.44], [-3.15, 3.37, 23.22], [-3.12, -0.01, 24.37], [-1.57, 3.32, 24.5], [-1.63, 5.31, 24.44], [-1.66, 1.32, 24.38], [-3.12, 3.2, 25.82], [-12.53, 6.62, 6.72], [-12.52, 3.31, 8.09], [-10.96, 0.0, 7.85], [-10.96, 2.09, 7.87], [-10.96, 4.54, 7.88], [-0.0, 0.01, 9.29], [-12.53, 3.31, 10.05], [-12.53, 6.62, 11.28], [-10.96, 3.31, 11.37], [-10.96, 5.31, 11.33], [-10.96, 1.31, 11.33], [0.0, 3.31, 12.63], [0.0, 0.0, 13.33], [0.0, 3.31, 14.64], [-10.96, 0.0, 14.64], [-10.96, 2.01, 14.64], [-10.96, 4.62, 14.64], [0.0, 0.0, 15.94], [0.0, 3.31, 16.64], [0.0, 0.0, 17.95], [-10.96, 3.31, 17.95], [-10.96, 5.32, 17.95], [-10.96, 1.31, 17.95], [0.0, 3.31, 19.25], [0.0, 0.0, 19.95], [-12.52, 3.3, 21.25], [-10.95, 6.62, 21.3], [-10.95, 2.0, 21.27], [-10.95, 4.62, 21.26], [-12.52, -0.0, 22.6], [-12.51, 3.32, 23.24], [-0.03, -0.0, 24.66], [-10.96, 3.34, 24.56], [-11.01, 5.33, 24.59], [-11.0, 1.33, 24.61], [-0.03, 3.33, 25.83], [-5.49, 3.84, 47.02], [-3.33, 5.75, 45.53], [-6.62, 2.6, 45.83], [-5.5, 1.38, 44.52], [-5.35, 4.59, 43.41], [-3.33, 2.47, 42.2], [-4.22, 5.79, 42.15], [-5.35, 0.38, 40.92], [-5.52, 3.7, 39.92], [-3.35, 5.82, 38.66], [-6.67, 2.51, 38.67], [-5.53, 1.33, 37.41], [-5.35, 4.64, 36.41], [-3.35, 2.51, 35.15], [-4.2, 5.82, 35.16], [-5.35, 0.38, 33.9], [-5.52, 3.7, 32.9], [-3.35, 5.81, 31.63], [-6.67, 2.51, 31.64], [-5.56, 1.31, 30.36], [-5.34, 4.61, 29.35], [-3.37, 2.41, 28.22], [-4.34, 5.8, 27.97], [-5.59, 0.45, 26.93], [-9.67, 3.84, 47.02], [-7.51, 5.75, 45.53], [-10.79, 2.6, 45.83], [-9.68, 1.38, 44.52], [-9.52, 4.59, 43.41], [-7.51, 2.47, 42.2], [-8.4, 5.79, 42.15], [-9.53, 0.38, 40.92], [-9.7, 3.7, 39.92], [-7.53, 5.82, 38.66], [-10.85, 2.51, 38.67], [-9.71, 1.33, 37.41], [-9.52, 4.64, 36.41], [-7.52, 2.51, 35.15], [-8.38, 5.82, 35.16], [-9.53, 0.38, 33.9], [-9.7, 3.7, 32.9], [-7.52, 5.82, 31.66], [-10.83, 2.5, 31.65], [-9.69, 1.31, 30.38], [-9.5, 4.62, 29.47], [-7.6, 2.6, 28.07], [-8.37, 5.83, 28.2], [-9.61, 0.33, 27.0], [-1.32, 3.84, 47.02], [-11.68, 5.75, 45.53], [-2.44, 2.6, 45.83], [-1.33, 1.38, 44.52], [-1.17, 4.59, 43.41], [-11.68, 2.47, 42.2], [-0.04, 5.79, 42.15], [-1.18, 0.38, 40.92], [-1.35, 3.7, 39.92], [-11.7, 5.82, 38.66], [-2.5, 2.51, 38.67], [-1.35, 1.33, 37.41], [-1.17, 4.64, 36.41], [-11.7, 2.51, 35.15], [-0.03, 5.82, 35.16], [-1.18, 0.38, 33.9], [-1.35, 3.7, 32.9], [-11.69, 5.82, 31.64], [-2.46, 2.49, 31.64], [-1.32, 1.3, 30.38], [-1.22, 4.63, 29.34], [-11.64, 2.62, 28.15], [-12.46, 5.82, 28.25], [-0.95, 0.37, 26.87]], "largest_force_eV_per_A": 0.061}, "run_times": ["structure search with the learned potential PET-MAD and D3 (216 atoms): 731 s on 16 vCPUs (AMD EPYC).", "r²SCAN+rVV10 potentials and edges of a bulk crystal in our DFT code, 2 runs (6 to 8 atoms): 5 to 10 s each on 16 vCPUs (AMD EPYC, Intel Xeon).", "HSE06 band edges of a bulk crystal in our DFT code, 2 runs (6 to 8 atoms): 7 to 15 s each on 16 vCPUs (AMD EPYC, Intel Xeon).", "r²SCAN+rVV10 relaxation of a slab in our DFT code, 3 runs (72 to 216 atoms): 111 to 2,248 s each on 16 vCPUs (Intel Xeon).", "r²SCAN+rVV10 single point of a slab in our DFT code, 3 runs (72 to 216 atoms): 49 to 451 s each on 16 vCPUs (Intel Xeon)."]}